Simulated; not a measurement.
{"formula": "Mg3IrPt2", "space_group": "Cmmm", "property": "orbital make-up of the electronic states", "method": {"name": "r²SCAN, with Löwdin's projections of the states", "program": "our DFT code", "known_error": "In our tests on 61 crystals, our DFT code and VASP agreed within 0.05 eV on a centre and 1 point on a share nine times in ten, but another choice of orbitals often changes a share by 10 to 60% of itself, and typically moves a centre by 0.1 eV, or by 0.3 for an early metal's d and 0.7 for a metal's p."}, "notes": ["Our DFT code projects the states on free atoms' orbitals, made orthogonal by Löwdin's method, and our own script averages over energy, so counts and shares are approximate.", "A shell's centre is the mean energy of the middle 80% of its filled states, over all its element's atoms, and its marks are the means around their 10% and 90% points. Its count includes its share of the bonds, so a formally empty shell has one too.", "Energies are from the Fermi level, and states are counted down to −12 eV. A shell may have gaps between its marks, so its centre is a mean and needn't be a level. Weight in a distant band can pull a mark far out, and the centre too.", "Densities of states are of both spins, and are converged to about 5%, except beside narrow peaks and in dips. Those at the Fermi level are averaged over about 0.1 eV, so beside a steep edge they take in its tail.", "These states are calculated without spin–orbit coupling, which would split Ir 5d and Pt 5d."], "caution": "Some of these results are doubtful; see the notes after them.", "values": {"filled_shells": {"Ir 5d": {"electrons_per_atom": 8.6, "centre_eV": -2.06, "lower_mark_eV": -4.1, "upper_mark_eV": -0.9}, "Pt 5d": {"electrons_per_atom": 9.4, "centre_eV": -3.24, "lower_mark_eV": -4.7, "upper_mark_eV": -1.7}}, "states_at_the_fermi_level_per_eV_per_atom": 0.2, "mean_states_per_eV_per_atom_in_ranges_from_the_fermi_level": {"−1.5 to 0 eV": 0.67, "−0.3 to 0 eV": 0.27, "0 to 0.3 eV": 0.2, "0 to 1.5 eV": 0.26}, "shares_at_the_fermi_level_percent": {"Ir 5d": 24, "Pt 5d": 19, "the rest": 57}, "states_at_the_fermi_level_per_eV_per_atom_of_its_element": {"Ir 5d": 0.29, "Pt 5d": 0.12}}, "structure": {"cell": {"a": 4.412, "b": 13.236, "c": 6.208}, "sites": [["Mg", "4k", 0, 0, 0.2448], ["Mg", "8n", 0, 0.3321, 0.2446], ["Ir", "4i", 0, 0.1664, 0], ["Pt", "2b", 0.5, 0, 0], ["Pt", "2c", 0.5, 0, 0.5], ["Pt", "4j", 0, 0.1655, 0.5]], "relaxed_in": "r²SCAN", "starting_structure": "a guess, made by putting other elements into another crystal's structure, and relaxing or resizing it with learned potentials"}, "ground_state": {"method": "r²SCAN", "program": "our DFT code", "energy_above_hull_meV_per_atom": 18, "magnetic_order": "none"}, "notes_on_the_results": {"notes": ["Within 1.5 eV of the Fermi level the density of states, per eV and atom and averaged over about 0.1 eV, is highest (1.22) at −1.10 eV. Within 1.5 eV of the Fermi level it is lowest (0.19) at +0.10 eV.", "The rest of the states lies in shells that aren't named, such as most elements' outer s, or in no orbital, as between the atoms. At the Fermi level it is so large that the named shells are a poor description. Most metals' empty p shells aren't projected on, so their neighbours' counts and shares take in part of that weight."]}, "run_times": {"this_property": ["Our DFT code, r²SCAN single point with density of states (12 atoms, 486 k-points, 2,816-point k-mesh for the density of states): 47 s on 16 vCPUs (AMD EPYC)."]}}